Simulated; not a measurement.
{"series": "Reactions with CH3C(O)OH in the gas: protolysis, by its H–CH3C(O)O, at a precursor's Br", "what_changes": "the precursor, which may be a fragment of one or the product of its earlier exchanges, and may never have been made", "about": "These values are gathered from the members' own records, and the series may have further members that aren't given here. A pair of members is compared in the methods that have both. The methods disagree on it if two put it in opposite orders, each by more than any stated margin, and it's otherwise too close to tell if one is within that margin. Signs are counted likewise. A percentage is null where the mean size is within the margin. Agreement between methods doesn't show that they're right.", "quantities": [{"quantity": "the reaction's enthalpy at 298 K, in kJ/mol", "methods_and_checks": ["Single points in def2-TZVPD in PySCF, on ωB97X-D3(BJ) structures (or in a few cases ωB97X-V's) that the learned potential OrbMol-v2 proposed, with harmonic thermal terms. Each is one reaction of free molecules in the gas, which was listed by rule, and the pair may react faster in another way. Against measurements on small molecules, ωB97M-V missed three of our five marks. Its reaction enthalpies are off by 7 kJ/mol on average (8%) in 27 cases with no transition metal, which passed, and by 20 (24%) in 14 with one, which missed. Its 16 rates of abstraction are off threefold on average, which passed. Its 12 other rates are off twentyfold, and their changes between like cases by 106%, which missed. The worst are its only two of transition metals: Ti(NMe2)4 with NH3 is ten million times too slow, for no known reason, and Fe(CO)4 with H2, which changes spin, 20,000 times too fast. Its 20 activation energies are off by 7 kJ/mol (42%), which missed. In that order CCSD(T), which lacks that Ti case, is off by 6%, 16%, elevenfold, eightfold and 21%. Four more cases have no calculated rate. Nearly all the rates are of silanes and germanes, and none is of Mo, W, Ru, Rh or Ir, nor of an exchange between centres, a silylation, an addition to an oxo or a transfer of O."], "members": [{"member": "BBr3 + CH3C(O)OH → BBr2OC(CH3)(O) + HBr", "note": "Its own record has doubts.", "ωB97M-V": -31.0, "PW6B95-D3(BJ)": -26.4, "PBE0-D3(BJ)": -21.1, "r²SCAN-D4": -25.9}, {"member": "MoO2Br2 + CH3C(O)OH → MoO2(CH3C(O)O)Br + HBr", "ωB97M-V": 8.5, "PW6B95-D3(BJ)": 17.7, "PBE0-D3(BJ)": 20.6, "r²SCAN-D4": 12.1}, {"member": "ScBr3 + CH3C(O)OH → Sc(CH3C(O)O)Br2 + HBr", "note": "Its own record has doubts.", "ωB97M-V": -71.6, "PW6B95-D3(BJ)": -65.6, "PBE0-D3(BJ)": -63.7, "r²SCAN-D4": -70.2}, {"member": "SiBr4 + CH3C(O)OH → SiBr3OC(CH3)(O) + HBr", "note": "Its own record has doubts.", "ωB97M-V": -8.1, "PW6B95-D3(BJ)": -2.5, "PBE0-D3(BJ)": 3.1, "r²SCAN-D4": -5.8}, {"member": "TiBr4 + CH3C(O)OH → Ti(CH3C(O)O)Br3 + HBr", "ωB97M-V": 3.6, "PW6B95-D3(BJ)": 10.7, "PBE0-D3(BJ)": 13.2, "r²SCAN-D4": 5.3}], "agreement": {"margin": 4.0, "all methods": {"on_each_member's_sign": {"agree": 3, "disagree": 0, "too_close_to_tell": 2}, "on_each_pair's_order": {"agree": 10, "disagree": 0}}, "PW6B95-D3(BJ) against ωB97M-V": {"on_each_member's_sign": {"agree": 3, "disagree": 0, "too_close_to_tell": 2}, "on_each_pair's_order": {"agree": 10, "disagree": 0}, "mean_difference": 6.5, "mean_absolute_difference_as_percent_of_the_mean_size": 26.5, "mean_absolute_difference_in_changes_between_members_as_percent_of_their_mean_size": 5.5}, "PBE0-D3(BJ) against ωB97M-V": {"on_each_member's_sign": {"agree": 3, "disagree": 0, "too_close_to_tell": 2}, "on_each_pair's_order": {"agree": 10, "disagree": 0}, "mean_difference": 10.1, "mean_absolute_difference_as_percent_of_the_mean_size": 41.3, "mean_absolute_difference_in_changes_between_members_as_percent_of_their_mean_size": 5.1}, "r²SCAN-D4 against ωB97M-V": {"on_each_member's_sign": {"agree": 4, "disagree": 0, "too_close_to_tell": 1}, "on_each_pair's_order": {"agree": 10, "disagree": 0}, "mean_difference": 2.82, "mean_absolute_difference_as_percent_of_the_mean_size": 11.5, "mean_absolute_difference_in_changes_between_members_as_percent_of_their_mean_size": 4.8}}}, {"quantity": "the enthalpy of the fastest path's highest saddle over the free reactants at 298 K, in kJ/mol", "methods_and_checks": ["Single points in def2-TZVPD in PySCF, on ωB97X-D3(BJ) structures (or in a few cases ωB97X-V's) that the learned potential OrbMol-v2 proposed, with harmonic thermal terms. Each is one reaction of free molecules in the gas, which was listed by rule, and the pair may react faster in another way. Against measurements on small molecules, ωB97M-V missed three of our five marks. Its reaction enthalpies are off by 7 kJ/mol on average (8%) in 27 cases with no transition metal, which passed, and by 20 (24%) in 14 with one, which missed. Its 16 rates of abstraction are off threefold on average, which passed. Its 12 other rates are off twentyfold, and their changes between like cases by 106%, which missed. The worst are its only two of transition metals: Ti(NMe2)4 with NH3 is ten million times too slow, for no known reason, and Fe(CO)4 with H2, which changes spin, 20,000 times too fast. Its 20 activation energies are off by 7 kJ/mol (42%), which missed. In that order CCSD(T), which lacks that Ti case, is off by 6%, 16%, elevenfold, eightfold and 21%. Four more cases have no calculated rate. Nearly all the rates are of silanes and germanes, and none is of Mo, W, Ru, Rh or Ir, nor of an exchange between centres, a silylation, an addition to an oxo or a transfer of O."], "members": [{"member": "BBr3 + CH3C(O)OH → BBr2OC(CH3)(O) + HBr", "note": "Its own record has doubts.", "ωB97M-V": -26.8, "PW6B95-D3(BJ)": -22.3, "PBE0-D3(BJ)": -31.7, "r²SCAN-D4": -37.2}, {"member": "MoO2Br2 + CH3C(O)OH → MoO2(CH3C(O)O)Br + HBr", "ωB97M-V": 26.6, "PW6B95-D3(BJ)": 31.7, "PBE0-D3(BJ)": 28.6, "r²SCAN-D4": 22.8}, {"member": "ScBr3 + CH3C(O)OH → Sc(CH3C(O)O)Br2 + HBr", "note": "Its own record has doubts.", "ωB97M-V": -75.1, "PW6B95-D3(BJ)": -70.9, "PBE0-D3(BJ)": -77.1, "r²SCAN-D4": -87.1}, {"member": "SiBr4 + CH3C(O)OH → SiBr3OC(CH3)(O) + HBr", "note": "Its own record has doubts.", "ωB97M-V": 53.0, "PW6B95-D3(BJ)": 55.2, "PBE0-D3(BJ)": 48.2, "r²SCAN-D4": 42.9}, {"member": "TiBr4 + CH3C(O)OH → Ti(CH3C(O)O)Br3 + HBr", "ωB97M-V": 6.5, "PW6B95-D3(BJ)": 10.1, "PBE0-D3(BJ)": 8.9, "r²SCAN-D4": 6.8}], "agreement": {"margin": 4.0, "all methods": {"on_each_member's_sign": {"agree": 5, "disagree": 0}, "on_each_pair's_order": {"agree": 10, "disagree": 0}}, "PW6B95-D3(BJ) against ωB97M-V": {"on_each_member's_sign": {"agree": 5, "disagree": 0}, "on_each_pair's_order": {"agree": 10, "disagree": 0}, "mean_difference": 3.92, "mean_absolute_difference_as_percent_of_the_mean_size": 10.4, "mean_absolute_difference_in_changes_between_members_as_percent_of_their_mean_size": 2.2}, "PBE0-D3(BJ) against ωB97M-V": {"on_each_member's_sign": {"agree": 5, "disagree": 0}, "on_each_pair's_order": {"agree": 10, "disagree": 0}, "mean_difference": -1.46, "mean_absolute_difference_as_percent_of_the_mean_size": 8.6, "mean_absolute_difference_in_changes_between_members_as_percent_of_their_mean_size": 6.9}, "r²SCAN-D4 against ωB97M-V": {"on_each_member's_sign": {"agree": 5, "disagree": 0}, "on_each_pair's_order": {"agree": 10, "disagree": 0}, "mean_difference": -7.2, "mean_absolute_difference_as_percent_of_the_mean_size": 19.5, "mean_absolute_difference_in_changes_between_members_as_percent_of_their_mean_size": 10.1}}}]}